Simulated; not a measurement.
{"material": "P-4m2 CdZnTe₂(001) [zincblende (100)] on P-3m1 Mg₃Nb₆O₁₁(01-12)", "family": "junctions of semiconductors and insulators", "design": {"substrate": "Mg3Nb6O11", "film": "CdZnTe2", "fit": 1}, "method": "One abrupt interface between two stoichiometric slabs in vacuum, at 0 K, with the film strained to the substrate. Indices are on the axes of each space group's standard setting. Each crystal was relaxed beforehand in r²SCAN+rVV10 in VASP. The learned potential PET-MAD ranked its faces and endings, and with D3 chose the arrangement, and but for magnetic metals and some other magnets set the film's thinning and inner displacements and each slab's far face, which DFT holds as they are. r²SCAN+rVV10 in our DFT code (PAW, 480 eV, dipole correction) relaxed up to 6 Å on each side of the interface, and the same atoms of each slab alone, for up to three pairs of endings. The values are those of the pair with the highest work of separation less the cost of its two cuts, which is the potential's less what the bare slabs gain in DFT. A further search with PET-MAD and D3 then tried CdZnTe₂(001) with endings that keep alternate atoms of a plane, as on a chessboard. Its best pair of endings was relaxed in the same way, with its next if that was within 0.5 J/m², unless the potential put them over 1.5 J/m² behind the first search's best. They're ranked against single points of the first search's leading pair on that build, whose relaxed bare substrate they use where they share it. In that ranking the cuts' costs are from the bare slabs' DFT energies, with the potential's allowance for one face of a slab having relaxed more than the other. Any lead of under 0.4 J/m² then counts as a tie, as does one against a further pair that rests on the cost of a slab whose two faces are unlike. Band edges are those of the unstrained bulk crystals in HSE06, plus any spin–orbit shift, lined up by the atoms' potentials in each slab's middle, and followed to the interface along any field there. The spin–orbit shifts of Mg₃Nb₆O₁₁ and CdZnTe₂ are from r²SCAN in VASP.", "check_against_measurements": {"summary": "The valence offsets were compared with published measurements on 103 pairs, whatever face was measured, and the conduction offsets on 40, many of them derived from measured gaps. They were 0.91 and 0.93 eV off (root mean square). Half of the valence offsets were within 0.38 eV, but 19 missed by over 1 eV, and the worst by 3.9 eV. Sorted afterwards, those with a face that is said to be made neutral by a partly filled plane, or with a warning of a field, did no better than predicting no change, and those with a gap of over 6 eV were about 1.2 eV off. The work and the dipole are unchecked. About a fifth of the library was added after this comparison: most of its magnets, ordered alloys and semimetals, every crystal of over 24 atoms, and those with Pr, Nd or a noble gas.", "properties": {"valence offset": {"bar": "missed, with a mean error in a change of 0.92 eV, against a bar of 0.35 and 1.76 for predicting no change", "least_change_taken_as_resolved": "0.95 eV"}, "conduction offset": {"bar": "missed, with a mean error in a change of 0.70 eV, against a bar of 0.35 and 1.42 for predicting no change", "least_change_taken_as_resolved": "0.95 eV"}}}, "warnings": ["Under this face, CdZnTe₂'s ordered cell has planes with unlike shares of Cd and Zn, where a random alloy's are alike. So its bare levels and the values belong to this ordering and ending, and needn't be the alloy's.", "CdZnTe₂ is a small ordered cell, which stands for a crystal whose mixed atoms are usually disordered. Its gap and band edges may differ from a random one's by a few tenths of an eV.", "Nothing tests how far the two crystals would react in time, or whether this interface could be grown. Other faces, endings or oxygen contents can give very different values."], "caution": "Some of these results are doubtful; see the notes after them.", "substrate": {"formula": "Mg3Nb6O11", "space_group": "P-3m1", "lattice_lengths_A": [6.031, 6.031, 7.445], "face": "(01-12)", "cells_in_the_ending": 1, "outer_planes_before_relaxing": "O, NbO₂ at 0.5 Å, MgNb₂O₂ at 1.0 Å, MgO at 1.5 Å (the cut goes through a plane of O₂, and leaves it partly filled, with O)", "on_the_relaxed_bare_face": "each element's outermost atom lies at a depth of 0.0 Å for O, 0.9 Å for Nb and 1.4 Å for Mg", "hse06_gap_eV": 1.18, "r2scan_rvv10_gap_without_spin_orbit_coupling_eV": 0.48, "spin_orbit_coupling_included": true, "bare_ionisation_energy_eV": 3.84, "bare_electron_affinity_eV": 2.66}, "film": {"formula": "CdZnTe2", "space_group": "P-4m2", "lattice_lengths_A": [4.431, 4.431, 6.381], "face": "(001)", "cells_in_the_ending": 2, "outer_planes_before_relaxing": "Zn, Te₂ at 1.5 Å", "on_the_relaxed_bare_face": "each element's outermost atom lies at a depth of 0.0 Å for Te, 0.0 Å for Zn and 1.8 Å for Cd", "note": "The lattice lengths are the unstrained crystal's, and the bare levels the strained film's.", "hse06_gap_eV": 1.53, "r2scan_rvv10_gap_without_spin_orbit_coupling_eV": 1.36, "spin_orbit_coupling_included": true, "bare_ionisation_energy_eV": 5.18, "bare_electron_affinity_eV": 3.65}, "fit": "4 cells of CdZnTe₂(001) on 1 of Mg₃Nb₆O₁₁(01-12), with [1-10] along [2-1-10], in 77.4 Å² and 224 atoms; the film is strained by +2.4% and −3.7% in the plane and +0.9% along its normal", "values": {"valence_offset_eV": -0.39, "conduction_offset_eV": -0.04, "work_of_separation_J_per_m2": 1.05, "shortest_distance_across_A": 1.96, "interface_dipole_eV": 0.95, "alignment": "between types I and II, as the two conduction edges are nearly level"}, "standard_errors": {"work_of_separation_J_per_m2": 0.1, "valence_offset_eV": 0.28, "conduction_offset_eV": 0.28, "interface_dipole_eV": 0.78, "shortest_distance_across_A": 0.36}, "definitions": {"valence_offset_eV": "The film's valence edge less the substrate's.", "conduction_offset_eV": "The film's conduction edge less the substrate's.", "work_of_separation_J_per_m2": "The energy to part the interface into two relaxed slabs, with the film still strained.", "shortest_distance_across_A": "The shortest distance between an atom of the substrate and one of the film.", "interface_dipole_eV": "How far joining raises the film's levels against the substrate's, from where a common vacuum level puts them.", "standard_errors": "Rough allowances for tied endings, a field in a slab, charge in r²SCAN's bands or a semimetal's gap on the k-mesh. They aren't statistical, and leave out the method's own error."}, "search": ["the learned potential PET-MAD, with D3's dispersion, relaxed 32 placings in its first search and 48 more in its further one, and has a work of separation of 1.19 J/m² for the reported placing", "Mg₃Nb₆O₁₁ ends, before relaxing and in one cell of its face, in O, NbO₂ at 0.5 Å, MgNb₂O₂ at 1.0 Å, MgO at 1.5 Å (the cut goes through a plane of O₂, and leaves it partly filled, with O)", "CdZnTe₂(001) is made neutral by a partly filled outer plane, and ends, before relaxing and in 2 cells of its face, in Zn, Te₂ at 1.5 Å", "CdZnTe₂'s indices are on its ordered cell's axes, and its (001) is the (100) face of its parent zincblende"], "other_endings": null, "bonding": "shortest distance across 1.96 Å (Zn–O, the film's atom first); contacts within 1.17 times their covalent radii and 0.7 Å of both atoms' shortest: Zn–O 2.6 per nm² at 1.96 Å, Te–Nb 7.8 per nm² at 2.75–3.12 Å, Te–Mg 1.3 per nm² at 2.99 Å", "structure": {"cell_A": [[6.031, 0.0, 0.0], [0.0, 12.828, 0.0], [0.0, 0.0, 64.0]], "symbols": "O Nb O O O O Mg Nb Nb Mg O Nb Nb Mg O O O O Nb O O Nb O O O O Mg Nb Nb Mg O Nb Nb Mg O O O O Nb O O Nb O O O O Mg Nb Nb Mg O Nb Nb Mg O O O O Nb O O Nb O O O O Mg Nb Nb Mg O Nb Nb Mg O O O O Nb O O Nb O O O O Mg Nb Nb Mg O Nb Nb Mg O O O O Nb O O Nb O O O O Mg Nb Nb Mg O Nb Nb Mg O O O O Nb O O Nb O O O O Mg Nb Nb Mg O Nb Nb Mg O O O O Nb O O Nb O O O O Mg Nb Nb Mg O Nb Nb Mg O O O O Nb O Zn Te Te Cd Cd Te Te Zn Zn Te Te Cd Cd Te Te Zn Zn Te Te Cd Cd Te Te Zn Zn Te Te Cd Cd Te Te Zn Zn Te Te Cd Cd Te Te Zn Zn Te Te Cd Cd Te Te Zn Zn Te Te Cd Cd Te Te Zn Zn Te Te Cd Cd Te Te Zn", "substrate_atoms": 160, "positions_from_the_learned_potential_A": [[4.23, 0.02, 7.55], [3.43, 1.43, 8.39], [5.87, 7.95, 7.96], [2.78, 7.93, 8.25], [4.62, 2.85, 8.56], [1.88, 2.59, 8.38], [0.03, 6.27, 8.87], [1.24, 9.32, 8.69], [4.45, 9.07, 8.77], [3.07, 4.15, 9.08], [3.0, 10.58, 8.88], [4.8, 11.73, 9.36], [1.49, 11.81, 9.67], [0.26, 2.42, 9.54], [1.62, 5.46, 9.56], [4.42, 5.56, 9.57], [3.1, 0.52, 10.02], [0.12, 0.47, 9.97], [2.97, 6.94, 10.21], [1.4, 8.35, 10.52], [4.49, 8.43, 10.63], [6.01, 9.9, 10.99], [3.02, 3.51, 11.03], [0.04, 3.5, 11.19], [1.43, 11.3, 11.61], [4.6, 11.35, 11.45], [3.03, 1.65, 11.67], [4.41, 4.95, 11.64], [1.64, 4.95, 11.66], [6.0, 12.73, 12.08], [6.02, 6.28, 12.04], [1.61, 7.58, 12.58], [4.39, 7.57, 12.59], [3.08, 10.94, 12.68], [4.62, 1.27, 12.67], [1.4, 1.27, 12.67], [6.01, 9.03, 13.0], [3.02, 9.02, 13.15], [0.0, 2.68, 13.27], [4.52, 4.15, 13.62], [1.51, 4.15, 13.62], [3.02, 5.63, 13.97], [0.0, 12.11, 14.1], [3.02, 12.08, 14.25], [4.43, 7.03, 14.57], [1.6, 7.03, 14.57], [0.0, 10.19, 14.59], [1.4, 0.71, 14.68], [4.63, 0.71, 14.68], [3.02, 8.44, 15.14], [3.02, 2.03, 15.14], [4.63, 3.34, 15.6], [1.4, 3.34, 15.6], [6.03, 6.69, 15.69], [1.6, 9.85, 15.71], [4.43, 9.85, 15.71], [3.02, 4.8, 16.03], [0.0, 4.77, 16.18], [3.02, 11.25, 16.3], [1.51, 12.73, 16.65], [4.52, 12.73, 16.65], [6.03, 1.37, 17.01], [3.02, 7.86, 17.13], [6.03, 7.83, 17.28], [1.41, 2.78, 17.6], [4.62, 2.78, 17.6], [3.02, 5.93, 17.62], [4.41, 9.28, 17.71], [1.62, 9.28, 17.71], [0.0, 4.19, 18.17], [0.0, 10.6, 18.17], [1.62, 11.92, 18.63], [4.41, 11.92, 18.63], [3.02, 2.44, 18.72], [4.62, 5.6, 18.74], [1.41, 5.6, 18.74], [0.0, 0.54, 19.06], [3.02, 0.52, 19.21], [0.0, 7.0, 19.34], [4.52, 8.47, 19.69], [1.51, 8.47, 19.69], [3.02, 9.95, 20.04], [0.0, 3.6, 20.16], [3.02, 3.58, 20.32], [4.43, 11.35, 20.63], [1.6, 11.35, 20.63], [0.0, 1.68, 20.65], [1.4, 5.03, 20.74], [4.63, 5.03, 20.74], [3.02, 12.76, 21.2], [3.02, 6.35, 21.2], [4.63, 7.67, 21.66], [1.4, 7.67, 21.66], [6.03, 11.01, 21.75], [1.6, 1.34, 21.77], [4.43, 1.34, 21.77], [3.02, 9.12, 22.09], [0.0, 9.09, 22.24], [3.02, 2.74, 22.37], [1.51, 4.22, 22.72], [4.52, 4.22, 22.72], [6.03, 5.69, 23.07], [3.02, 12.18, 23.19], [6.03, 12.15, 23.35], [1.41, 7.1, 23.66], [4.62, 7.1, 23.66], [3.02, 10.25, 23.68], [4.41, 0.77, 23.77], [1.62, 0.77, 23.77], [0.0, 8.51, 24.23], [0.0, 2.09, 24.23], [1.62, 3.41, 24.69], [4.41, 3.41, 24.69], [3.02, 6.76, 24.78], [4.62, 9.92, 24.81], [1.41, 9.92, 24.81], [0.0, 4.86, 25.12], [3.02, 4.84, 25.27], [0.0, 11.32, 25.4], [4.52, 12.79, 25.75], [1.51, 12.79, 25.75], [3.02, 1.44, 26.1], [6.02, 7.91, 26.23], [3.01, 7.88, 26.41], [4.43, 2.85, 26.71], [1.62, 2.86, 26.71], [6.0, 5.99, 26.74], [1.39, 9.34, 26.8], [4.63, 9.35, 26.79], [3.03, 4.25, 27.3], [3.0, 10.66, 27.26], [4.62, 11.99, 27.69], [1.39, 11.99, 27.71], [0.02, 2.51, 27.78], [1.58, 5.62, 27.87], [4.44, 5.62, 27.94], [3.01, 0.61, 28.15], [6.02, 0.6, 28.25], [2.99, 7.05, 28.48], [1.46, 8.53, 28.83], [4.5, 8.55, 28.78], [6.0, 10.05, 29.09], [3.01, 3.68, 29.37], [0.07, 3.59, 29.48], [1.39, 11.44, 29.76], [4.6, 11.48, 29.72], [3.01, 1.75, 29.74], [4.42, 5.1, 29.97], [1.62, 5.19, 29.87], [6.02, 12.81, 30.2], [5.99, 6.49, 30.36], [1.53, 7.85, 30.83], [4.31, 7.78, 30.72], [3.01, 11.08, 30.8], [4.65, 1.39, 30.85], [1.35, 1.4, 30.67], [5.85, 9.26, 31.07], [2.97, 9.21, 31.23], [6.01, 2.59, 31.24], [5.26, 4.26, 31.81], [2.59, 6.69, 56.45], [4.28, 8.45, 56.45], [0.9, 11.33, 56.44], [5.61, 6.69, 54.64], [2.6, 9.89, 54.67], [4.09, 11.5, 52.9], [1.1, 8.29, 52.9], [2.59, 6.69, 51.43], [5.61, 9.9, 51.43], [4.1, 8.29, 49.96], [1.08, 11.5, 49.96], [5.61, 6.69, 48.21], [2.59, 9.9, 48.21], [4.1, 11.5, 46.47], [1.08, 8.29, 46.47], [2.59, 6.69, 44.99], [5.61, 9.9, 44.99], [4.1, 8.29, 43.52], [1.08, 11.5, 43.52], [5.61, 6.69, 41.77], [2.59, 9.9, 41.77], [4.1, 11.5, 40.03], [1.08, 8.29, 40.03], [2.59, 6.69, 38.56], [5.61, 9.9, 38.56], [4.08, 8.28, 37.04], [1.05, 11.52, 37.02], [5.26, 6.3, 35.46], [2.56, 9.89, 35.32], [3.84, 11.76, 33.51], [0.85, 8.1, 33.88], [5.42, 9.88, 32.89], [2.59, 0.27, 56.45], [4.28, 2.04, 56.45], [0.9, 4.92, 56.44], [5.61, 0.28, 54.64], [2.6, 3.48, 54.67], [4.09, 5.09, 52.9], [1.1, 1.88, 52.9], [2.59, 0.27, 51.43], [5.61, 3.48, 51.43], [4.1, 1.88, 49.96], [1.08, 5.08, 49.96], [5.61, 0.27, 48.21], [2.59, 3.48, 48.21], [4.1, 5.08, 46.47], [1.08, 1.88, 46.47], [2.59, 0.27, 44.99], [5.61, 3.48, 44.99], [4.1, 1.88, 43.52], [1.08, 5.08, 43.52], [5.61, 0.27, 41.77], [2.59, 3.48, 41.77], [4.1, 5.08, 40.03], [1.08, 1.88, 40.03], [2.59, 0.27, 38.56], [5.61, 3.48, 38.56], [4.06, 1.9, 37.08], [1.15, 5.07, 37.11], [5.61, 0.39, 35.34], [3.12, 4.02, 35.41], [2.89, 5.87, 32.23], [1.12, 2.31, 33.82], [5.26, 4.19, 33.86]], "relaxed_positions_A": [[4.23, 0.02, 7.55], [3.43, 1.43, 8.39], [5.87, 7.95, 7.96], [2.78, 7.93, 8.25], [4.62, 2.85, 8.56], [1.88, 2.59, 8.38], [0.03, 6.27, 8.87], [1.24, 9.32, 8.69], [4.45, 9.07, 8.77], [3.07, 4.15, 9.08], [3.0, 10.58, 8.88], [4.8, 11.73, 9.36], [1.49, 11.81, 9.67], [0.26, 2.42, 9.54], [1.62, 5.46, 9.56], [4.42, 5.56, 9.57], [3.1, 0.52, 10.02], [0.12, 0.47, 9.97], [2.97, 6.94, 10.21], [1.4, 8.35, 10.52], [4.49, 8.43, 10.63], [6.01, 9.9, 10.99], [3.02, 3.51, 11.03], [0.04, 3.5, 11.19], [1.43, 11.3, 11.61], [4.6, 11.35, 11.45], [3.03, 1.65, 11.67], [4.41, 4.95, 11.64], [1.64, 4.95, 11.66], [6.0, 12.73, 12.08], [6.02, 6.28, 12.04], [1.61, 7.58, 12.58], [4.39, 7.57, 12.59], [3.08, 10.94, 12.68], [4.62, 1.27, 12.67], [1.4, 1.27, 12.67], [6.01, 9.03, 13.0], [3.02, 9.02, 13.15], [0.0, 2.68, 13.27], [4.52, 4.15, 13.62], [1.51, 4.15, 13.62], [3.02, 5.63, 13.97], [0.0, 12.11, 14.1], [3.02, 12.08, 14.25], [4.43, 7.03, 14.57], [1.6, 7.03, 14.57], [0.0, 10.19, 14.59], [1.4, 0.71, 14.68], [4.63, 0.71, 14.68], [3.02, 8.44, 15.14], [3.02, 2.03, 15.14], [4.63, 3.34, 15.6], [1.4, 3.34, 15.6], [6.03, 6.69, 15.69], [1.6, 9.85, 15.71], [4.43, 9.85, 15.71], [3.02, 4.8, 16.03], [0.0, 4.77, 16.18], [3.02, 11.25, 16.3], [1.51, 12.73, 16.65], [4.52, 12.73, 16.65], [6.03, 1.37, 17.01], [3.02, 7.86, 17.13], [6.03, 7.83, 17.28], [1.41, 2.78, 17.6], [4.62, 2.78, 17.6], [3.02, 5.93, 17.62], [4.41, 9.28, 17.71], [1.62, 9.28, 17.71], [0.0, 4.19, 18.17], [0.0, 10.6, 18.17], [1.62, 11.92, 18.63], [4.41, 11.92, 18.63], [3.02, 2.44, 18.72], [4.62, 5.6, 18.74], [1.41, 5.6, 18.74], [0.0, 0.54, 19.06], [3.02, 0.52, 19.21], [0.0, 7.0, 19.34], [4.52, 8.47, 19.69], [1.51, 8.47, 19.69], [3.02, 9.95, 20.04], [0.0, 3.6, 20.16], [3.02, 3.58, 20.32], [4.43, 11.35, 20.63], [1.6, 11.35, 20.63], [0.0, 1.68, 20.65], [1.4, 5.03, 20.74], [4.63, 5.03, 20.74], [3.02, 12.76, 21.2], [3.02, 6.35, 21.2], [4.63, 7.67, 21.66], [1.4, 7.67, 21.66], [6.03, 11.01, 21.75], [1.6, 1.34, 21.77], [4.43, 1.34, 21.77], [3.02, 9.12, 22.09], [0.0, 9.09, 22.24], [3.02, 2.74, 22.37], [1.51, 4.22, 22.72], [4.52, 4.22, 22.72], [6.03, 5.69, 23.07], [3.02, 12.18, 23.19], [6.03, 12.15, 23.35], [1.41, 7.1, 23.66], [4.62, 7.1, 23.66], [3.02, 10.25, 23.68], [4.41, 0.77, 23.77], [1.62, 0.77, 23.77], [0.0, 8.51, 24.23], [0.0, 2.09, 24.23], [1.62, 3.41, 24.69], [4.41, 3.41, 24.69], [3.02, 6.76, 24.78], [4.62, 9.92, 24.81], [1.41, 9.92, 24.81], [0.0, 4.86, 25.12], [3.02, 4.84, 25.27], [0.0, 11.32, 25.4], [4.52, 12.79, 25.75], [1.51, 12.79, 25.75], [3.02, 1.44, 26.1], [6.02, 7.91, 26.24], [3.02, 7.86, 26.44], [4.42, 2.85, 26.69], [1.61, 2.85, 26.69], [5.99, 5.99, 26.75], [1.39, 9.34, 26.81], [4.62, 9.34, 26.81], [3.02, 4.26, 27.3], [3.01, 10.67, 27.26], [4.63, 12.0, 27.7], [1.41, 11.98, 27.71], [0.0, 2.5, 27.76], [1.58, 5.65, 27.85], [4.41, 5.66, 27.96], [3.03, 0.6, 28.13], [6.05, 0.58, 28.22], [2.99, 7.06, 28.5], [1.46, 8.53, 28.83], [4.46, 8.58, 28.81], [6.0, 10.03, 29.11], [3.0, 3.7, 29.27], [-0.0, 3.7, 29.34], [1.38, 11.44, 29.75], [4.64, 11.5, 29.73], [3.15, 1.78, 29.73], [4.39, 5.06, 30.0], [1.54, 5.11, 29.86], [6.07, 12.92, 30.21], [5.96, 6.47, 30.36], [1.53, 7.82, 30.84], [4.3, 7.72, 30.77], [3.03, 11.06, 30.74], [4.87, 1.6, 30.62], [1.52, 1.39, 30.73], [5.87, 9.19, 31.06], [2.96, 9.2, 31.26], [6.31, 2.76, 31.18], [5.1, 4.19, 31.82], [2.68, 6.8, 56.45], [4.37, 8.56, 56.45], [0.98, 11.44, 56.44], [5.7, 6.8, 54.64], [2.69, 10.0, 54.66], [4.18, 11.61, 52.89], [1.19, 8.4, 52.89], [2.68, 6.8, 51.43], [5.7, 10.01, 51.43], [4.19, 8.4, 49.95], [1.17, 11.61, 49.95], [5.7, 6.8, 48.21], [2.68, 10.01, 48.21], [4.19, 11.61, 46.47], [1.17, 8.4, 46.47], [2.68, 6.8, 44.99], [5.7, 10.01, 44.99], [4.19, 8.4, 43.52], [1.17, 11.61, 43.52], [5.7, 6.8, 41.77], [2.68, 10.01, 41.77], [4.19, 11.61, 40.03], [1.17, 8.4, 40.03], [2.68, 6.8, 38.55], [5.7, 10.01, 38.55], [4.17, 8.39, 37.04], [1.15, 11.62, 37.01], [5.27, 6.37, 35.42], [2.68, 10.0, 35.27], [3.99, 11.85, 33.46], [0.96, 8.16, 33.89], [5.46, 9.89, 32.85], [2.68, 0.38, 56.45], [4.37, 2.15, 56.45], [0.98, 5.03, 56.44], [5.7, 0.39, 54.64], [2.69, 3.59, 54.66], [4.18, 5.2, 52.89], [1.19, 1.99, 52.89], [2.68, 0.38, 51.43], [5.7, 3.59, 51.43], [4.19, 1.99, 49.95], [1.17, 5.2, 49.95], [5.7, 0.38, 48.21], [2.68, 3.59, 48.21], [4.19, 5.2, 46.47], [1.17, 1.99, 46.47], [2.68, 0.38, 44.99], [5.7, 3.59, 44.99], [4.19, 1.99, 43.52], [1.17, 5.2, 43.52], [5.7, 0.38, 41.77], [2.68, 3.59, 41.77], [4.19, 5.2, 40.03], [1.17, 1.99, 40.03], [2.68, 0.38, 38.55], [5.7, 3.59, 38.55], [4.14, 2.03, 37.08], [1.21, 5.22, 37.13], [5.71, 0.51, 35.33], [3.15, 4.16, 35.41], [2.78, 5.77, 32.23], [1.18, 2.48, 33.92], [5.26, 4.29, 33.78]], "largest_force_eV_per_A": 0.071}, "notes_on_the_results": {"warnings": ["Alone, the slab of Mg₃Nb₆O₁₁ has states deep in its gap, as a face that isn't fully reconstructed does. Its bare levels, the dipole and the work may therefore be far from a real surface's, and so may the line-up where the crystals hardly bond.", "CdZnTe₂'s bare levels, and so the dipole, are those of its partly filled plane, and may be far from a real surface's. So may the line-up, where the crystals hardly bond.", "The joined cell has next to no gap in r²SCAN, so the offsets depend on how the states there are filled.", "The joined cell has rearranged, moving an atom of O in Mg₃Nb₆O₁₁ by 2.4 Å and an atom of Te in CdZnTe₂ by 2.0 Å, and another search could end elsewhere.", "The crystals have begun to react or mix, and the values include that. These atoms have lost at least half of their shortest bonds to their own crystal, and are bonded to the other: 1 Te of CdZnTe₂ (from Cd to Nb).", "Alone, the slab of CdZnTe₂ has rearranged, moving an atom of Zn by 1.4 Å. Its bare levels are that slab's, and the work is measured against it.", "Another arrangement ties with the reported one, so its values could have come first.", "A pair of endings that didn't go on to DFT is about as low in the potential, and the standard errors don't allow for it."], "why_null": "Values of other_endings that aren't known to be sound are left out."}, "run_times": ["structure search with the learned potential PET-MAD and D3 (224 atoms): 1,057 s on 16 vCPUs (AMD EPYC).", "r²SCAN+rVV10 potentials and edges of a bulk crystal in our DFT code, 2 runs (4 to 20 atoms): 5 to 6 s each on 16 vCPUs (AMD EPYC).", "HSE06 band edges of a bulk crystal in our DFT code, 2 runs (4 to 20 atoms): 8 to 12 s each on 16 vCPUs (AMD EPYC).", "r²SCAN+rVV10 relaxation of a slab in our DFT code, 3 runs (64 to 224 atoms): 45 to 2,817 s each on 16 vCPUs (AMD EPYC).", "r²SCAN+rVV10 single point of a slab in our DFT code, 3 runs (64 to 224 atoms): 49 to 460 s each on 16 vCPUs (AMD EPYC).", "structure search with the learned potential PET-MAD and D3 (224 atoms): 513 s on 16 vCPUs (Intel Xeon).", "r²SCAN+rVV10 single point of a slab in our DFT code, 3 runs (224 atoms): 225 to 287 s each on 32 vCPUs (AMD EPYC, Intel Xeon).", "r²SCAN+rVV10 single point of a slab in our DFT code (160 atoms): 309 s on 16 vCPUs (Intel Xeon).", "r²SCAN+rVV10 single point of a slab in our DFT code, 3 runs (64 atoms): 103 to 360 s each on 8 vCPUs (AMD EPYC, Intel Xeon).", "potentials and band edges of a bulk crystal in our DFT code, in r²SCAN+rVV10, 2 runs (4 to 20 atoms): 3 to 7 s each on 16 vCPUs (AMD EPYC, Intel Xeon).", "r²SCAN+rVV10 relaxation of a slab in our DFT code, 2 runs (224 atoms): 1,489 to 3,798 s each on 32 vCPUs (AMD EPYC, Intel Xeon).", "r²SCAN+rVV10 relaxation of a slab in our DFT code, 2 runs (64 atoms): 43 to 209 s each on 16 vCPUs (AMD EPYC, Intel Xeon).", "energies of bare slabs, with their faces cut and relaxed, in the learned potential PET-MAD with D3, 2 runs (64 atoms): 22 to 26 s each on 4 vCPUs (AMD EPYC, Intel Xeon).", "HSE06 band edges of Mg₃Nb₆O₁₁, at listed points and over the zone, in our DFT code (20 atoms): 29 s on 16 vCPUs (Intel Xeon).", "HSE06 band edges of CdZnTe₂, at listed points and over the zone, in our DFT code (4 atoms): 14 s on 16 vCPUs (Intel Xeon)."]}